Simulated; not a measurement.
{"formula": "ScNi2Au", "space_group": "P4/mmm", "property": "Bader charges", "method": {"name": "r²SCAN, with Bader's analysis of the density", "program": "our DFT code", "known_error": "In our tests on over 100 crystals, our DFT code's and VASP's mean charges of an element differed by 0.01 e in the median, and by about 0.3 e at most, in perchlorates, where our DFT code's match a calculation with all the electrons."}, "notes": ["A Bader charge is not an oxidation state: in a salt it's usually smaller, and in an alloy it also counts how the atoms share the space.", "Our own script averages the atoms' charges, and gives any maximum of the density on a bond between two like atoms of a non-metal or metalloid to those atoms.", "Electrons between the atoms, as in an electride, count as an atom's unless the density has a maximum there.", "The values leave out spin–orbit coupling."], "values": {"mean_charges_e": {"Sc": 1.6, "Ni": -0.29, "Au": -1.01}, "mean_basin_volumes_Å3": {"Sc": 9.6, "Ni": 13.4, "Au": 20.0}}, "structure": {"cell": {"a": 3.923, "c": 3.659}, "sites": [["Sc", "1a", 0, 0, 0], ["Ni", "2e", 0, 0.5, 0.5], ["Au", "1c", 0.5, 0.5, 0]], "relaxed_in": "r²SCAN", "starting_structure": "a guess, made by putting other elements into a known structure and scaling its cell"}, "ground_state": {"method": "r²SCAN", "program": "our DFT code", "energy_above_hull_meV_per_atom": 63, "magnetic_order": "none"}, "run_times": {"this_property": ["Our DFT code, r²SCAN single point with Bader charges (4 atoms, 3,718 k-points): 25 s on 4 vCPUs (AMD EPYC)."]}}